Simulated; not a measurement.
{"reaction": "AlH(CH3)2 + Zn(C2H5)2 → AlH(C2H5)(CH3) + Zn(C2H5)(CH3)", "what": "Exchange of ligands in the gas: CH3 on Al changes places with C2H5 on the Zn of Zn(C2H5)2.", "about": "One reaction of two uncharged molecules in the gas. The first is a precursor for atomic layer or chemical vapour deposition, a fragment of one or the product of its earlier exchanges, and the other a co-reactant, etchant, by-product or radical that it may meet. Such reactions run where doses overlap, and are only analogues of those on a surface. The reaction was listed by rule, so the same pair may react faster in another way, and its molecules may never have been made. Each is taken as a monomer, though some, such as BH3 and many of Al's, dimerise. Formulas show which atoms are joined, and no multiple bonds.", "method": {"program": "PySCF 2.15.1, in Gaussian basis sets with density fitting. Elements beyond Kr have scalar-relativistic core potentials, and lighter ones no relativity.", "search": "The learned potential OrbMol-v2 searched each molecule's shapes, conformers and spins. It sought the path from random guesses with the bonds half made, and by drawing the free molecules together, and followed each saddle down on both sides. Isomers of one complex are taken to interconvert freely.", "structures": "The lowest few forms of each molecule and the lowest path's saddles were relaxed in ωB97X-D3(BJ), in def2-TZVP with def2-SVP on C and H. So were that path's intermediates, and the reactants' complex and the deepest one where the potential binds them by over 34 kJ/mol, in one whole spin. That functional also gave the harmonic vibrations (by finite differences), the dipoles, the Mayer bond orders and the Hirshfeld charges, whose free atoms are spherical, spin-restricted Hartree–Fock ones.", "energies": "Single points on those structures in def2-TZVPD, with no counterpoise correction. ωB97M-V is the main method, and each molecule has the spin that is lowest in it. Open shells are unrestricted, and so is a singlet saddle, pair's complex or molecule with a partly filled d shell, where ωB97X-D3(BJ) finds that lower. Those states were tested for stability only in that functional, from which the others start. The d⁰ molecules of Cr, Ru and Os were tested too, unless a doubt says otherwise, but are taken as open shells only where all four functionals prefer that by 8 kJ/mol or more, since exact exchange favours it. Other singlet molecules are restricted and untested. r²SCAN has no exact exchange, and usually puts barriers too low. Spin–orbit coupling is left out, but for the levels of free O, OH and halogen atoms, which are from separate first-order PBE0 runs in our DFT code.", "CCSD(T)": "On restricted Hartree–Fock orbitals with a frozen core, in def2-TZVPP, plus MP2's change on going to def2-QZVPP. It isn't extrapolated to a complete basis. Transition metals' outer s and p shells, and the d shells of Ga to Br and In to I, are correlated in these valence bases with no counterpoise correction, which overbinds their saddles and complexes (by up to 26 kJ/mol, or 39%, in a few tests in MP2).", "thermal_terms": "Ideal gases at 1 bar, of rigid rotors with unscaled harmonic vibrations, each in one conformer. The entropy of modes under about 100 cm⁻¹ is damped by Grimme's formula. All the methods share these terms.", "rates": "Transition-state theory from the free reactants over each saddle, with Eckart's tunnelling. That is in series with their meeting, as hard spheres 5 Å across, and with the products' parting, by detailed balance with such a meeting (or for a single product, with its falling apart at kT/h). They're forward rates, in the limit of high pressure, with any complex in a steady state. An error of 10 kJ/mol changes one eightfold at 300 °C. The shared entropies' error can be tenfold too, and isn't in the spread."}, "known_errors": ["Against measurements on small molecules, ωB97M-V missed three of our five marks. Its reaction enthalpies are off by 7 kJ/mol on average (8%) in 27 cases with no transition metal, which passed, and by 20 (24%) in 14 with one, which missed. Its 16 rates of abstraction are off threefold on average, which passed. Its 12 other rates are off twentyfold, and their changes between like cases by 106%, which missed. The worst are its only two of transition metals: Ti(NMe2)4 with NH3 is ten million times too slow, for no known reason, and Fe(CO)4 with H2, which changes spin, 20,000 times too fast. Its 20 activation energies are off by 7 kJ/mol (42%), which missed. In that order CCSD(T), which lacks that Ti case, is off by 6%, 16%, elevenfold, eightfold and 21%. Four more cases have no calculated rate. Nearly all the rates are of silanes and germanes, and none is of Mo, W, Ru, Rh or Ir, nor of an exchange between centres, a silylation, an addition to an oxo or a transfer of O.", "In 47 random cases with a rate, most of them small, a separate search from other random starts gave one over ten times higher in 1 (2%), by 300,000 times, and over ten times lower in 2.", "DFT refines only the potential's lowest saddle for a stage, unless that fails. "], "molecules": {"AlH(CH3)2": {"spin": "singlet", "reacting_bonds": ["Al–C 1.95 Å, order 1.06"], "charges_e": ["Al +0.55"], "dipole_D": 0.75, "symmetry_number": 2}, "Zn(C2H5)2": {"spin": "singlet", "reacting_bonds": ["Zn–C 1.96 Å, order 0.97"], "charges_e": ["Zn +0.48"], "dipole_D": 0.13, "symmetry_number": 2}, "AlH(C2H5)(CH3)": {"spin": "singlet", "reacting_bonds": ["Al–C 1.96 Å, order 1.02"], "charges_e": ["Al +0.55"], "dipole_D": 0.68, "symmetry_number": 1}, "Zn(C2H5)(CH3)": {"spin": "singlet", "reacting_bonds": ["Zn–C 1.94 Å, order 1.01"], "charges_e": ["Zn +0.48"], "dipole_D": 0.09, "symmetry_number": 1}}, "reaction_enthalpy_at_298_K_kJ_mol": {"ωB97M-V": -3.3, "PW6B95-D3(BJ)": -2.6, "PBE0-D3(BJ)": -2.6, "r²SCAN-D4": -1.7, "CCSD(T)": -0.6, "range": "2.7 kJ/mol, of values near zero", "signs": "too near zero to tell"}, "of_which_zero_point_kJ_mol": 0.2, "reaction_entropy_at_298_K_J_mol_K": 9.4, "ωB97M-V_reaction_free_energy_at_1_bar_kJ_mol": {"100 °C": -6.9, "200 °C": -8.0, "300 °C": -9.1, "400 °C": -10.2}, "paths": [{"whole_spin": "singlet", "tries": 240, "path": "The lowest that one search found. A lower one may exist.", "another_search": "Those tries were in two searches, of which the other gave a path that DFT didn't confirm whole.", "stages": [{"saddle_between": "the reactants' complex and an intermediate with both the old and the new bonds, by descents in DFT", "imaginary_mode_cm-1": "85i", "enthalpy_over_the_free_reactants_at_298_K_kJ_mol": {"ωB97M-V": -41.8, "PW6B95-D3(BJ)": -47.3, "PBE0-D3(BJ)": -49.1, "r²SCAN-D4": -52.4, "range": "10.6 kJ/mol, 22% of their mean size", "signs": "agree"}, "of_which_zero_point_kJ_mol": 5.7, "entropy_at_298_K_J_mol_K": -189.0, "parting": ["Al–C 2.05 Å, order 0.76", "Zn–C 2.13 Å, order 0.54"], "forming": ["Al–C 2.18 Å, order 0.50", "Zn–C 2.37 Å, order 0.33"], "other_bonds_between_the_two": ["Al–Zn 2.42 Å, order 0.19"], "charge_on_the_first_reactants_atoms_e": -0.16, "structure_Å": "Al 0.00 0.00 0.00; C 0.87 0.02 1.75; H 0.59 0.90 2.34; H 0.58 -0.87 2.34; H 1.97 0.01 1.66; C 0.59 -1.60 -1.14; H 1.69 -1.67 -1.14; H 0.22 -2.37 -0.43; H 0.25 -1.98 -2.12; H -1.59 0.16 -0.23; Zn -0.15 0.27 -2.40; C -0.76 0.12 -4.25; H -0.01 -0.46 -4.81; H -1.68 -0.50 -4.26; C -1.03 1.46 -4.94; H -0.12 2.09 -4.97; H -1.80 2.04 -4.42; H -1.36 1.33 -5.99; C 0.73 1.72 -1.11; H 0.27 2.47 -1.79; H 0.48 2.17 -0.13; C 2.25 1.70 -1.31; H 2.72 2.68 -1.13; H 2.52 1.38 -2.33; H 2.73 0.98 -0.62"}], "lowest_complexes_found": [{"what": "the products' complex", "enthalpy_over_the_free_reactants_at_298_K_kJ_mol": {"ωB97M-V": -87.1, "PW6B95-D3(BJ)": -91.5, "PBE0-D3(BJ)": -93.7, "r²SCAN-D4": -97.3, "range": "10.2 kJ/mol, 11% of their mean size", "signs": "agree"}, "entropy_at_298_K_J_mol_K": -180.0, "parting": ["Al–C 2.09 Å, order 0.71", "Zn–C 3.56 Å, order 0.00"], "forming": ["Al–C 1.96 Å, order 1.02", "Zn–C 2.25 Å, order 0.41"], "other_bonds_between_the_two": ["Al–Zn 2.52 Å, order 0.20", "H–Zn 1.68 Å, order 0.61"], "charge_on_the_first_reactants_atoms_e": -0.04}, {"what": "the reactants' complex", "enthalpy_over_the_free_reactants_at_298_K_kJ_mol": {"ωB97M-V": -86.2, "PW6B95-D3(BJ)": -89.7, "PBE0-D3(BJ)": -93.3, "r²SCAN-D4": -97.0, "range": "10.8 kJ/mol, 12% of their mean size", "signs": "agree"}, "entropy_at_298_K_J_mol_K": -183.9, "parting": ["Al–C 1.96 Å, order 1.11", "Zn–C 2.26 Å, order 0.38"], "forming": ["Al–C 2.09 Å, order 0.67", "Zn–C 3.71 Å, order 0.00"], "other_bonds_between_the_two": ["Al–Zn 2.52 Å, order 0.20", "H–Zn 1.67 Å, order 0.64"], "charge_on_the_first_reactants_atoms_e": -0.13}]}], "rates": {"caution": "Some of these results are doubtful; see the notes after them.", "°C": [100, 200, 300, 400], "log10_rate_constant_cm3_per_molecule_and_s": {"ωB97M-V": [-10.5, -11.5, -12.1, -12.5], "PW6B95-D3(BJ)": [-9.9, -10.9, -11.6, -12.1], "PBE0-D3(BJ)": [-9.8, -10.7, -11.5, -12.0], "r²SCAN-D4": [-9.6, -10.4, -11.2, -11.7], "range": [0.9, 1.1, 0.9, 0.8]}, "ωB97M-V_log10_chance_per_collision": [-1.0, -2.1, -2.8, -3.2], "ωB97M-V_limited_at_300_°C_by": "a saddle", "ωB97M-V_tunnelling_factor_at_the_highest_saddle": [1.0, 1.0, 1.0, 1.0], "notes_on_the_results": {"caution": ["The other search's path has no rate, and may lie lower, so the real rate may be far higher than the one given."]}}, "doubts": ["Some of these results are doubtful; see the notes after them."], "notes_on_the_results": {"doubts": ["In DFT the singlet path stops at an intermediate, and the rest of the way wasn't followed, so a higher saddle may have been missed.", "Its highest saddle lies below the free reactants in electronic energy, where transition-state theory overstates the rate. No barrier was sought on the way into the complex before it.", "The other search's path has no rate, and may lie lower, so the real rate may be far higher than the one given."]}, "run_times": ["search over shapes, conformers and spins, with the learned potential OrbMol-v2, 4 runs (10 to 15 atoms): 15 to 35 s each on 4 vCPUs (AMD EPYC, Intel Xeon).", "ωB97X-D3(BJ) relaxations and vibrations, and single points in four functionals, in PySCF, 3 runs (10 to 13 atoms): 106 to 356 s each on 4 vCPUs (AMD EPYC, Intel Xeon).", "ωB97X-D3(BJ) relaxations and vibrations, and single points in four functionals, in PySCF (15 atoms): 303 s on 8 vCPUs (AMD EPYC).", "search for a reaction's path, with the learned potential OrbMol-v2, 2 runs (25 atoms): 1,586 to 1,641 s each on 16 vCPUs (AMD EPYC).", "ωB97X-D3(BJ) saddle search and vibrations, and single points in four functionals, in PySCF (25 atoms): 4,152 s on 8 vCPUs (AMD EPYC).", "ωB97X-D3(BJ) relaxation of a complex, its vibrations, and single points in four functionals, in PySCF, 4 runs (25 atoms): 1,486 to 2,400 s each on 8 vCPUs (AMD EPYC).", "ωB97X-D3(BJ) single points along a path, and a saddle search from its top, in PySCF (25 atoms): 5,933 s on 8 vCPUs (AMD EPYC).", "CCSD(T) in a triple-zeta basis, and MP2 in that and a quadruple-zeta one, in PySCF (10 atoms): 158 s on 4 vCPUs (AMD EPYC).", "CCSD(T) in a triple-zeta basis, and MP2 in that and a quadruple-zeta one, in PySCF (15 atoms): 1,568 s on 16 vCPUs (AMD EPYC).", "CCSD(T) in a triple-zeta basis, and MP2 in that and a quadruple-zeta one, in PySCF, 2 runs (12 to 13 atoms): 228 to 575 s each on 8 vCPUs (AMD EPYC, Intel Xeon)."]}